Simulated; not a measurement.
{"film": "amorphous In–Ga–Zn oxide (In:Ga:Zn = 2:1:1)", "defect": "a doubly ionised oxygen vacancy", "series": "Oxygen vacancies in whole cells of amorphous In–Ga–Zn oxides, from film to film", "method": "Plane-wave PAW DFT in our DFT code, at the one k-point (¼, ¼, ¼) and at the film's own fixed lattice. r²SCAN found the structures, with the middle of a smooth cutoff at 330 eV in the searches and then at 540 eV. HSE06, DD-PBE0 and HISS are single points at those structures, at 510 eV. DD-PBE0 has 1/ε∞ = 0.267 of exact exchange, by the film's calculated ε∞, and HISS is a double range-separated hybrid. An even number of electrons was relaxed without spin, and then tested for a lower magnetic state in r²SCAN, but not in the hybrids. \"HSE06, relaxed\" has each structure converged again in HSE06. The search alone was at the k-point (½, ½, ½). A site is named by the metals about its O in the perfect film. A vacancy's site is the O's place that is left over when all O are matched to those by the least movement. The vacancy was relaxed at every O, and again with each near O halfway into it. Further starts came from a learned potential, which relaxed nine hard shakes at every O, and annealed the 16 lowest sites for 16 ps at up to 900 K. The neutral vacancy was relaxed at every O and about the lowest ionised forms, with metals drawn together, but had no anneal of its own, which may raise the level. A neutral form counts only if it keeps its electrons, though one that gives them to the conduction band may lie lower. A minimum or a hop wasn't kept if its atoms that move over 0.5 Å (16 or more, for a neutral form) form a chain across the cell, and so join their own images. A glass can relax for good when it's disturbed. So at low or limiting minima the defect was undone and the film relaxed, and any gain of over 0.05 eV was added back there, and at each minimum that is nearer to that film than to the first. That test can miss a gain, so a low site may still owe some of its depth to one. It can also find a gain that a form hadn't taken, which puts that form too high. A vacancy's O was put back in its own place and in other holes, 24 of them for the lowest sites. Hops between those minima were then tried in rounds, the likeliest to carry the flow first, by nudged elastic bands, and each saddle was converged and relaxed down both sides. It gets the lesser of their gains, and lies no lower than either. A converged elastic band also joins its own ends, at its top, and a low one that failed to was run longer, with twice the images. A band can step over a narrow saddle or a gain, or pass through a minimum or a hop that spans the cell, and so may join its ends too low. A minimum's chain across the cell was counted from the first film. But once the search had ended, up to two refused minima of charge +2 were tested further, if they lay over 0.05 eV under the lowest and had no chain as counted from a film that had relaxed for good. Each was kept if it stayed that low after more tests for a gain, and also after allowing for its change against plain vacancies in a cell four times as large. A gain that those tests found was also added back at any kept minimum that is nearer to its film than to every earlier one. The long-range barrier is the top of the lowest way that was found from a site to its own periodic image, over the cell's lowest site, without the zero-point energy. The diffusivity D is that of one defect in equilibrium on the whole periodic network, as the mean of three axes. The search aims at the lowest way in any direction, so D is often that of one channel, which repeats from cell to cell. Rates are from harmonic transition-state theory with quantum modes and no thermal expansion, times Skodje and Truhlar's tunnelling factor for a parabolic barrier. A prefactor is one saddle's rate divided by exp(−barrier/kT), so it includes the zero-point energy, which the barrier leaves out. Every method's rate has r²SCAN's prefactor, in which any other mode within 15 cm⁻¹ of zero counts as 15. The modes are the whole cell's, at the search's settings. A site's share of the time includes its vibrations' free energy, and a rate from the lowest site counts only for that site's share. Only the sites and saddles that matter most were converged at 540 eV, and have their own hybrids and modes. The rest keep the search's energies, moved as those moved on average, though a hybrid can reorder them by a few tenths of an eV. A linear fit of ours, of the hybrids' energies to interatomic distances, then picked any further minima of charge +2 that a hybrid might put under the lowest, and up to three of those were converged too. One was passed over if it lay in another relaxed film, or if its own or a neighbour's undoing showed a gain in r²SCAN, or by that fit one of over half its depth in a hybrid. No value is the fit's. It also picked saddles to converge, where their assumed heights made a hybrid's way across seem too low or too high. A step's free energy is never taken as lower than that of either end. Where unconverged minima more than halved D in that way, the weightiest were converged too. A missed hop would make D too low, and a missed deeper site too high. A real film also has rarer and deeper sites than one cell, and other defects that trap, so fewer defects should move more slowly there. A formation energy has the Fermi level at the same method's conduction edge, with the atoms at rest, counts O from ½O₂ and H from ½H₂, and has Kumagai and Oba's correction for a charge's images, as the mean over the cell's converged structures at that charge. The level is the Fermi level at which the lowest forms that were found at the two charges tie, wherever they lie in the cell. It's counted from that edge, so one in the gap is negative. D is the vacancy's, as the net flow of O that it carries, and not a tracer's. D at the edge is for the Fermi level at the conduction edge, if the ionised vacancy freely becomes the cell's lowest neutral one, which is assumed not to move. That one's hops would raise it, and a lower neutral form would lower it. It leaves out the charge +1, and the change in vibrations between those two. In, Ga and Zn count as bonded to O within 2.65, 2.35 and 2.5 Å, and to H within 2.45, 2.2 and 2.25. A bond to O is broken or made if it passes that by 0.15 Å on both sides.", "film's_making": "The film is modelled by 8 cubic, periodic and stoichiometric cells of 171 atoms, with no surface and no hydrogen of their own. A learned potential cooled each from a melt, at 10 K/ps from 1,900 to 700 K, at no pressure. r²SCAN relaxed the cells to zero pressure, though a cube keeps a shear stress of about 1 GPa, and aged them: it put a vacancy (neutral, and +2) or a proton at each O, or a hydride beside each metal atom, relaxed, undid that and relaxed again, and kept any form that was over 0.04 eV lower with no O–O or metal–metal bond. A wider search can still find lower ones. A sputtered or ALD film isn't made so, and its structure may differ.", "known_errors": "An ionised vacancy's change fills much of so small a cell, so one cell's figures are rough. In six cells of different compositions, r²SCAN's search went on with more starts at every O, about 65% more hops and a longer anneal at 1,000 K. That found a lower way across in three, by 0.10 to 0.32 eV, and moved the barrier by 0.13 eV (root mean square; 9%) and D at 300 °C by 0.9 of a decade. In 12 cells the lowest site and the two weightiest saddles were converged again in a cell eight times as large, in r²SCAN at the lower cutoff and with no new search. The heights of 19 saddles moved by 0.27 eV (root mean square; 19% of the mean barrier), and by up to 0.8, while 5 didn't converge. None of those cells was of lowered density. A minimum that is nearer to several relaxed films than to the first takes the greatest of their gains, which may be too much. At the search's own sites every method takes r²SCAN's gain, which the lowest has in about a third of the cells. Some of a site's depth in a hybrid may be a gain of the film's that r²SCAN lacks. The remaining tests were of single hops in such films. At the full cutoff and with opposite finite differences, 12 hops' r²SCAN prefactors moved by 0.08 of a decade (root mean square; 20%), but the harmonic approximation itself wasn't tested. At the same structures, 31 r²SCAN barriers differed in VASP by 0.05 eV (root mean square; 6%). Against the RPA at the same structures, 36 barriers of defects with H were on average 12% lower in r²SCAN, and 7 to 8% in HSE06 and DD-PBE0, while HISS's scattered by 12%. For 24 of bare vacancies, the root mean square difference was 5% in HSE06 and DD-PBE0, 10% in r²SCAN and 14% in HISS.", "lab_check": "We found no measured barrier or rate that is known to be this defect's, so these values are unchecked. Models of films' anneals and transistors' drift that were built on like calculations have missed their tests against measurements.", "cell": {"name": "cell 6", "atoms": "In36 Ga18 Zn18 O99", "side_Å": 13.0, "film's_density_g/cm³": 6.1, "defects_per_cm³": "5e+20"}, "search": "726 relaxations and 625 tried hops gave 494 minima and 269 saddles that were kept. Of those, 8 sites and 8 tops were converged at 540 eV and kept, which in r²SCAN at 300 °C have 93% of the defect's time and 92% of the resistance. The main ones are given.", "lowest_sites": [{"site": "O 152 (In3Zn)", "film's_change": {"furthest_move": "O by 1.01 Å", "move_over_0.5_Å": "4 O and 1 In", "bonds_broken": "1 In–O", "bonds_made": "1 In–O and 2 Ga–O"}, "over_the_lowest_eV": {"r²SCAN": 0.0, "HSE06": 0.02, "DD-PBE0": 0.03, "HISS": 0.14, "HSE06, relaxed": 0.0}, "share_of_the_defect's_time_in_r²SCAN": {"100 °C": "28%", "400 °C": "21%"}}, {"site": "O 152 (In3Zn)", "film's_change": {"furthest_move": "O by 1.03 Å", "move_over_0.5_Å": "3 O and 1 In", "bonds_broken": "1 In–O", "bonds_made": "1 In–O"}, "over_the_lowest_eV": {"r²SCAN": 0.0, "HSE06": 0.02, "DD-PBE0": 0.03, "HISS": 0.13, "HSE06, relaxed": 0.0}, "share_of_the_defect's_time_in_r²SCAN": {"100 °C": "15%", "400 °C": "11%"}}, {"site": "O 152 (In3Zn)", "film's_change": {"furthest_move": "O by 0.99 Å", "move_over_0.5_Å": "5 O and 1 In", "bonds_broken": "1 In–O", "bonds_made": "2 In–O and 2 Ga–O"}, "over_the_lowest_eV": {"r²SCAN": 0.01, "HSE06": 0.05, "DD-PBE0": 0.07, "HISS": 0.21, "HSE06, relaxed": 0.05}, "share_of_the_defect's_time_in_r²SCAN": {"100 °C": "36%", "400 °C": "27%"}}, {"site": "O 72 (In2GaZn)", "film's_change": {"furthest_move": "O by 1.71 Å", "move_over_0.5_Å": "6 O, 1 Ga and 1 In", "bonds_broken": "3 In–O, 1 Ga–O and 2 Zn–O", "bonds_made": "3 In–O, 1 Ga–O and 1 Zn–O"}, "over_the_lowest_eV": {"r²SCAN": 0.07, "HSE06": 0.0, "DD-PBE0": 0.0, "HISS": 0.0, "HSE06, relaxed": 0.01}, "share_of_the_defect's_time_in_r²SCAN": {"100 °C": "0%", "400 °C": "1%"}}], "lowest_way_across_in_r²SCAN": {"steps": 6, "sites": "O 108 (InGaZn2), O 139 (In2GaZn), O 127 (GaZn2), O 152 (In3Zn), O 82 (In2GaZn), O 108 (InGaZn2)"}, "limiting_steps": [{"step": "O moves into the vacancy", "top": "a saddle", "sites": ["In2GaZn", "InGaZn2"], "O_moves_Å": 2.16, "film's_change": {"furthest_move": "O by 2.16 Å", "move_over_0.5_Å": "5 O and 1 In", "bonds_broken": "1 In–O, 1 Ga–O and 2 Zn–O", "bonds_made": "4 In–O and 2 Zn–O"}, "moving_O's_metals": "In at 1.99 Å (5 O), In at 2.07 Å (5 O)", "atoms_within_3.5_Å_of_the_moving_O_xyz": "O 0.00 0.00 0.00; In -1.35 0.21 1.44; In -0.41 -1.84 -0.86; Zn 1.17 -1.23 1.96; O 1.65 -1.76 -1.04; O -2.79 0.89 0.21; In -0.74 2.63 -1.11; O -0.69 -2.06 2.02; O 2.01 0.72 2.07; O 1.47 0.98 -2.42; O -0.74 2.22 2.06; O -1.37 1.33 -2.51; Ga 2.67 -0.38 -1.78; Ga -0.02 0.34 -3.26; Zn -2.81 0.30 -1.73; In 1.81 2.55 1.12; O -0.32 -1.50 -3.00; O -2.50 -1.75 -1.51", "imaginary_wavenumber_cm⁻¹": 125, "over_the_lowest_site_eV": {"r²SCAN": 1.08, "HSE06": 1.14, "DD-PBE0": 1.17, "HISS": 1.4, "HSE06, relaxed": 1.14}, "prefactor_from_r²SCAN's_lowest_site_THz": {"100 °C": 4.5, "200 °C": 4.2, "300 °C": 4.1, "400 °C": 4.1}, "share_of_the_network's_resistance_in_r²SCAN": {"100 °C": "94%", "400 °C": "71%"}, "sets_the_barrier_in": ["r²SCAN", "HSE06", "DD-PBE0", "HISS", "HSE06, relaxed"]}, {"step": "one O shifts, by under 1.5 Å", "top": "a saddle", "sites": ["In2GaZn"], "O_moves_Å": 1.17, "film's_change": {"furthest_move": "O by 1.17 Å", "move_over_0.5_Å": "1 O", "bonds_broken": "2 In–O", "bonds_made": "1 Ga–O"}, "moving_O's_metals": "In at 2.07 Å (5 O), In at 2.23 Å (6 O), In at 2.34 Å (5 O)", "atoms_within_3.5_Å_of_the_moving_O_xyz": "O 0.00 0.00 0.00; In -0.29 -2.04 -0.16; In -2.14 0.62 0.08; In 2.27 0.11 -0.57; Ga -0.42 -0.69 2.52; O 2.16 -1.78 0.38; In -0.26 0.21 -2.82; O 2.07 1.85 0.60; O -1.85 1.11 -1.95; O -2.45 -1.60 -0.10; O -1.51 2.52 0.74; In 0.41 3.02 0.30; O -2.16 -0.04 2.22; O 1.71 0.77 -2.48; O -0.67 -2.42 1.84; O 1.30 -0.11 2.95; O -0.53 -2.53 -2.08", "imaginary_wavenumber_cm⁻¹": 138, "over_the_lowest_site_eV": {"r²SCAN": 1.31, "HSE06": 1.5, "DD-PBE0": 1.54, "HISS": 1.79, "HSE06, relaxed": 1.49}, "prefactor_from_r²SCAN's_lowest_site_THz": {"100 °C": 21.0, "200 °C": 20.0, "300 °C": 19.0, "400 °C": 19.0}, "share_of_the_network's_resistance_in_r²SCAN": {"100 °C": "0%", "400 °C": "6%"}}, {"step": "O moves into the vacancy", "top": "a saddle", "sites": ["In2GaZn", "In2GaZn"], "O_moves_Å": 1.97, "film's_change": {"furthest_move": "O by 1.97 Å", "move_over_0.5_Å": "4 O and 1 Zn", "bonds_broken": "1 Zn–O", "bonds_made": "2 Zn–O"}, "moving_O's_metals": "In at 1.96 Å (5 O), In at 2.00 Å (5 O), Zn at 2.50 Å (6 O)", "atoms_within_3.5_Å_of_the_moving_O_xyz": "O 0.00 0.00 0.00; In 0.76 1.41 1.13; In 0.99 -1.23 -1.22; Zn -1.38 0.91 -1.87; O -1.09 -1.27 -1.99; O -1.43 2.00 1.22; Ga -2.41 -1.49 -0.75; O 0.14 2.01 -2.23; O -1.83 -2.37 0.76; O 3.00 -0.62 -0.93; O 0.63 -3.14 -0.51; O 0.93 -2.07 2.35; O -3.19 0.20 -0.90; O 0.28 1.05 3.17; Ga -0.13 -3.21 1.22", "imaginary_wavenumber_cm⁻¹": 107, "over_the_lowest_site_eV": {"r²SCAN": 1.31, "HSE06": 1.36, "DD-PBE0": 1.38, "HISS": 1.49, "HSE06, relaxed": 1.37}, "prefactor_from_r²SCAN's_lowest_site_THz": {"100 °C": 7.7, "200 °C": 8.3, "300 °C": 8.7, "400 °C": 9.0}, "share_of_the_network's_resistance_in_r²SCAN": {"100 °C": "0%", "400 °C": "4%"}}], "long-range_barrier_eV": {"r²SCAN": 1.08, "HSE06": 1.14, "DD-PBE0": 1.17, "HISS": 1.4, "HSE06, relaxed": 1.14}, "its_range_across_methods": {"eV": 0.32, "percent_of_their_mean": 27}, "that_barrier_plus_the_lowest_site's_formation_energy_eV": {"r²SCAN": 2.77, "HSE06": 2.93, "DD-PBE0": 3.71, "HISS": 4.09, "HSE06, relaxed": 3.03}, "plainly_relaxed_vacancies_over_the_lowest_site_in_r²SCAN_eV": {"least": 0.0, "median": 1.32}, "level_(+2/0)_between_the_lowest_forms,_from_the_conduction_edge_eV": {"r²SCAN": 0.51, "HSE06": 0.36, "DD-PBE0": 0.0, "HISS": 0.13, "HSE06, relaxed": 0.31}, "diffusivity": {"100 °C": {"log10_of_D_in_cm²/s": {"r²SCAN": -16.7, "HSE06": -17.4, "DD-PBE0": -17.5, "HISS": -19.6, "HSE06, relaxed": -17.4}, "range_in_decades": 2.9, "log10_of_D_at_the_edge": "the same"}, "200 °C": {"log10_of_D_in_cm²/s": {"r²SCAN": -13.7, "HSE06": -14.3, "DD-PBE0": -14.4, "HISS": -15.9, "HSE06, relaxed": -14.3}, "range_in_decades": 2.2, "log10_of_D_at_the_edge": "the same"}, "300 °C": {"log10_of_D_in_cm²/s": {"r²SCAN": -11.8, "HSE06": -12.2, "HISS": -13.5, "HSE06, relaxed": -12.2}, "range_in_decades": 1.8, "log10_of_D_at_the_edge": "the same"}, "400 °C": {"log10_of_D_in_cm²/s": {"r²SCAN": -10.4, "HSE06": -10.8, "DD-PBE0": -10.9, "HISS": -11.9, "HSE06, relaxed": -10.8}, "range_in_decades": 1.5, "log10_of_D_at_the_edge": "the same"}}, "Arrhenius_fit_of_D": {"activation_energy_eV": {"r²SCAN": 1.06, "HSE06": 1.09, "DD-PBE0": 1.1, "HISS": 1.29, "HSE06, relaxed": 1.1}, "log10_of_D0_in_cm²/s": {"r²SCAN": -2.4, "HSE06": -2.7, "DD-PBE0": -2.6, "HISS": -2.2, "HSE06, relaxed": -2.5}}, "notes": ["The defect was undone at 27 minima of charge +2, and the film gained under 0.05 eV at each."], "run_times": ["rough r²SCAN relaxations of a search, in our DFT code, 121 runs (171 atoms): 39 to 1,134 s each on 4 vCPUs (AMD EPYC, Intel Xeon).", "rough r²SCAN searches for saddles, from guesses or nudged elastic bands, with their descents, in our DFT code, 237 runs (170 atoms): 201 to 6,524 s each on 4 vCPUs (AMD EPYC, Intel Xeon).", "r²SCAN relaxation and single point, in our DFT code, 9 runs (170 atoms): 154 to 292 s each on 8 vCPUs (AMD EPYC, Intel Xeon).", "single points in HSE06, DD-PBE0, HISS, with the search for lower states, in our DFT code, 16 runs (170 atoms): 39 to 64 s each on one H100.", "HSE06 relaxation and single point, in our DFT code, 9 runs (170 atoms): 22 to 36 s each on one H100.", "the whole cell's rough r²SCAN force constants, by finite differences, in our DFT code, 15 runs (170 atoms): 130 to 170 s each on one H100.", "r²SCAN saddle search and single point, in our DFT code, 7 runs (170 atoms): 186 to 930 s each on 8 vCPUs (AMD EPYC, Intel Xeon).", "HSE06 saddle search and single point, in our DFT code, 7 runs (170 atoms): 31 to 54 s each on one H100.", "the molecule O₂ in each method, in our DFT code (2 atoms): 291 s on 8 vCPUs (AMD EPYC)."]}